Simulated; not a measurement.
{"property": "segregation of a dopant, solute or vacancy to a planar fault", "host": "InP", "host_structure": "zinc-blende", "fault": "intrinsic stacking fault on (1 1 1)", "guest": "a vacancy of P, at a charge of +1", "series": ["Guests on sites of P at the intrinsic stacking fault on (1 1 1) in zinc-blende InP"], "definition": "A segregation energy is that of the cell with the guest at a site, less that with it at the reference, 13.3 Å from the fault's middle. A negative one means that the fault binds the guest. The cell has a uniform background of opposite charge, and no free carriers. The record is for this charge alone, which needn't be the stable one. The fault is polar: in r²SCAN an electron's potential energy steps by +0.033 eV across it, as the height rises towards the cation face. So a positive guest lies 0.033 eV higher anywhere below the fault, until free carriers screen the step. Its energies are shifted to count from the crystal on the other side, with the repeated cell's own field taken out. Every method takes r²SCAN's step, so they agree more than they otherwise would. ", "method": "r²SCAN in VASP 6.6.1, with plane waves and PAW, in a fixed periodic cell of 192 sites, in which the faults lie 27 Å apart and the guest 14.6 Å from its images. The learned potential PET-MAD, which knows no charge, relaxed 15 starts, with the guest or its neighbours pushed off each site. r²SCAN relaxed every atom, from each ideal site, shaken and without symmetry. It took the PAW files P and In, and our own optimiser moved the atoms. Any Bader charges are critic2's, on VASP's grid, and any moments are within the PAW spheres. The plane waves had a cutoff of 350 eV, with Gaussian smearing of 0.01 eV, and energies are taken to zero width. The k-mesh was 2×2×1, shifted off Γ. Each final structure was run with and without spin, unless it had closed shells and a gap of over 0.4 eV, and the lower state kept. HSE06 and PBEsol repeated the main sites as single points on r²SCAN's structures, at 350 and 350 eV. The structures were scaled by 0.998 for PBEsol, which brings the pure host to that functional's own volume. HSE06 began from r²SCAN's spin, at the one k-point (¼, ¼, ¼) and with a coarser grid for the orbitals, and its energies add r²SCAN's change from those to its own mesh and grid. There is no spin–orbit coupling, and no vibration or temperature. Neighbours are listed out to 3.14 Å, or to 1.22 times the nearest one's distance if that is more. The clean fault's and the perfect crystal's values are from smaller cells, with their own meshes and cutoffs. VASP's warning BRMIX is harmless where it comes from starting a charged cell with neutral atoms' densities.", "known_errors": "No segregation energy has been checked against a measurement. Wider or longer cells moved ten guests' energies by 0.003 eV (3%) on average, and at most by 0.019. A search with about three times the starts, and harder shakes, changed one of 32 cases drawn at random by over 0.01 eV: an interstitial H, by 0.08. None of those guests had a lone pair. Any checks and tests that are quoted were made in another program, our DFT code, on like cells. On 33 cases in semiconductors, the two programs' segregation energies differed on average by 0.005 eV (2%) in r²SCAN and 0.004 (2%) in HSE06, and at most by 0.04 of 1.5 eV.", "doubts": ["Some of these results are doubtful; see the notes after them."], "segregation_energy_on_the_site_nearest_the_fault's_middle_eV": {"r2SCAN": -0.07, "HSE06": -0.099, "PBEsol": -0.056}, "agreement": "The methods agree on the sign. They span 0.043, or 57% of their mean size.", "sites": [{"height_ang": -0.43, "segregation_energy_eV": {"r2SCAN": -0.07, "HSE06": -0.099, "PBEsol": -0.056}, "r2SCAN": {"without_the_guest": {"stacking": "hexagonal", "neighbours_ang": "3 In at 2.576, 1 In at 2.581"}, "neighbours_ang": "1 In at 2.182, 1 In at 2.193, 1 In at 2.895, 1 In at 2.909", "gap_on_a_mesh_that_misses_the_band_edges_eV": 1.34}}, {"height_ang": 3.01, "segregation_energy_eV": {"r2SCAN": -0.036, "HSE06": -0.04, "PBEsol": -0.039}, "r2SCAN": {"without_the_guest": {"stacking": "hexagonal", "neighbours_ang": "3 In at 2.574, 1 In at 2.581"}, "neighbours_ang": "1 In at 2.215, 1 In at 2.375, 1 In at 2.413, 1 In at 2.949", "gap_on_a_mesh_that_misses_the_band_edges_eV": 1.17}}, {"height_ang": -3.87, "segregation_energy_eV": {"r2SCAN": -0.037}, "r2SCAN": {"without_the_guest": {"stacking": "cubic", "neighbours_ang": "4 In at 2.576"}, "neighbours_ang": "1 In at 2.172, 1 In at 2.191, 1 In at 2.901, 1 In at 2.937", "gap_on_a_mesh_that_misses_the_band_edges_eV": 1.31}}, {"height_ang": -10.74, "segregation_energy_eV": {"r2SCAN": -0.026}, "r2SCAN": {"without_the_guest": {"stacking": "cubic", "neighbours_ang": "4 In at 2.575"}, "neighbours_ang": "1 In at 2.134, 1 In at 2.187, 1 In at 2.917, 1 In at 2.937", "gap_on_a_mesh_that_misses_the_band_edges_eV": 1.28}}, {"height_ang": 13.31, "role": "the reference", "stands_at_eV": 0.0, "r2SCAN": {"without_the_guest": {"stacking": "cubic", "neighbours_ang": "4 In at 2.575"}, "neighbours_ang": "1 In at 2.446, 2 In at 2.476, 1 In at 2.486", "gap_on_a_mesh_that_misses_the_band_edges_eV": 1.15}}], "clean_fault_r2SCAN": {"energy_mJ_per_m2": 17.8, "expansion_along_the_normal_ang": 0.016, "volume_for_each_site_ang3": 26.3}, "perfect_crystal_r2SCAN": {"space_group": "F-43m (216)", "unstrained_cell_to_which_the_indices_refer": {"a_ang": 5.946, "b_ang": 5.946, "c_ang": 5.946, "alpha": 90.0, "beta": 90.0, "gamma": 90.0}, "bulk_modulus_at_fixed_shape_and_sites_GPa": 70, "unstrained_gap_on_its_own_denser_mesh_eV": 0.94}, "structures_r2SCAN": {"about": "The atoms are those nearest the guest, in Å from it, with z along the fault's normal.", "cell_ang": [[12.614, -7.283, 0.0], [0.0, 14.566, 0.0], [0.0, 0.0, 27.482]], "at_a_height_of_-0.43_ang": ["In -1.681 1.138 0.800", "In 1.695 1.138 0.799", "In 0.006 -2.717 0.999", "In 0.004 0.047 -2.908", "P -4.003 0.047 0.035", "P 4.019 0.048 0.035", "P -2.059 1.200 3.387", "P 2.072 1.200 3.389", "P -2.057 3.606 0.009", "P 2.073 3.607 0.009", "P 0.004 -2.436 -3.416", "P -2.130 -3.629 -0.010", "P 2.144 -3.628 -0.009", "P -2.141 1.259 -3.441", "P 2.149 1.258 -3.442", "P 0.007 -2.410 3.505", "In 0.006 0.049 4.369"], "at_the_reference": ["In 1.998 -1.153 0.813", "In -2.020 -1.170 0.825", "In 0.002 -0.003 -2.477", "In 0.003 2.343 0.829", "P 2.068 -1.194 3.390", "P -2.084 1.202 -3.385", "P -2.071 -1.195 3.397", "P 2.085 1.203 -3.387", "P 4.155 0.007 -0.004", "P 2.071 -3.602 -0.005", "P 0.000 2.392 3.400", "P 0.000 -2.410 -3.388", "P -4.159 0.009 -0.005", "P -2.088 3.599 -0.005", "P -2.073 -3.609 -0.007", "P 2.091 3.601 -0.006"]}, "notes_on_the_results": {"doubts": ["The two farthest sites differ by 0.058 eV, or 83% of the largest energy near the fault, so the reference is that uncertain.", "The lowest form found isn't the same at every site, so a lower one may have been missed at some."]}, "run_times": ["r²SCAN relaxation of the perfect crystal, in VASP (2 atoms): 128 s on 16 vCPUs (AMD EPYC).", "r²SCAN relaxation of a fault, with single points of it and of the perfect crystal, in VASP, 2 runs (16 to 28 atoms): 157 to 460 s each on 32 vCPUs (AMD EPYC).", "a search of a guest's sites and forms on the learned potential PET-MAD (192 atoms): 72 s on 16 vCPUs (AMD EPYC).", "r²SCAN runs of the wide cell without a guest, in VASP, 2 runs (192 atoms): 521 to 2,124 s each on 32 vCPUs (AMD EPYC).", "r²SCAN relaxation and single point of a guest at one site, in VASP, 5 runs (191 atoms): 1,477 to 5,770 s each on 32 vCPUs (AMD EPYC).", "HSE06 single points on r²SCAN's structures, in VASP, 3 runs (191 atoms): 2,382 to 2,733 s each on 32 vCPUs (AMD EPYC, Intel Xeon).", "PBEsol search for the perfect crystal's volume, in VASP (2 atoms): 20 s on 16 vCPUs (AMD EPYC).", "PBEsol single points on r²SCAN's structures, in VASP, 3 runs (191 atoms): 258 to 311 s each on 32 vCPUs (AMD EPYC, Intel Xeon)."]}